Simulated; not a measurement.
{"property": "migration barrier, by several methods", "host": "AlAs", "host_structure": "zinc-blende", "defect": "interstitial Ga", "charge": 1, "unpaired_electrons": 0, "definition": "The highest point of the lowest path that was found on which the guest can travel without end in at least one direction, counted from the defect's lowest form (a form is a relaxed local minimum), at a fixed charge and spin. As for diffusion in equilibrium, the path needn't pass through that form, though a guest that starts there has to get out of it first. The guest may take a host atom's site while that atom stays beside it (within 3.3 Å for the lowest form, unless the path has a lower one, and about 4.7 Å on the way, or 0.3 Å more in the larger cell). It leaves out the energy to form the defect, and any trapping at others. That path is r²SCAN's, for travel in all three dimensions. A rough first look in r²SCAN tried the charges +3 and +1. This one was taken as the lowest of those over part of the gap. It needn't be the stable one at a given Fermi level.", "in_every_method": "The structures are r²SCAN's, in fixed supercells on the host's r²SCAN lattice, and the other methods' values are at those. A method shares the doubts of those that it builds on. There is no zero-point, thermal or spin–orbit term, and the two functionals have no added dispersion term. The values are for supercells with no spin polarisation, and a state with opposite moments on two parts of the defect can be lower. A charged cell has a uniform background, and no correction, which would nearly cancel in a barrier.", "check_against_measurements": "The measured barriers were of guests and vacancies, mostly in silicon, all under 2.1 eV, and none of a halogen. RPA+ and CCSD(T) came no nearer than r²SCAN. The search can miss a lower form or path, which no later method would mend, and a measured barrier can include trapping or be along a harder direction.", "methods": [{"method": "r²SCAN", "program": "dft", "how": "Plane-wave PAW DFT, on the host's r²SCAN lattice, with the supercell fixed and all atoms free. Forms were relaxed from many starts and joined by climbing-image elastic bands, in r²SCAN at 420 eV, in 64 sites with 2×2×2 k-points. The search then went on from its low forms and hops in 216 sites with one mean-value k-point. In all it took 66 relaxations and 54 bands in r²SCAN. r²SCAN's barrier is from single points on the deciding structures, at 520 eV with 2×2×2 k-points. Those runs were made earlier, and aren't among the times below.", "known_error": "It missed 20 measured barriers in covalent semiconductors by 0.11 eV on average (at worst 0.75 too low).", "barrier_eV": 1.38}, {"method": "HSE06", "program": "dft", "how": "r²SCAN's value, plus the change from r²SCAN to HSE06 in self-consistent single points, in 64 sites at 520 eV with 2×2×2 k-points.", "known_error": "It missed 20 measured barriers in covalent semiconductors by 0.14 eV on average (at worst 0.76 too low).", "barrier_eV": 1.36}, {"method": "RPA+ on r²SCAN's orbitals", "program": "dft", "how": "r²SCAN's value, plus the change from r²SCAN to exact exchange with random-phase correlation and a local short-range correction, evaluated once on r²SCAN's orbitals. That is for the whole cell of 64 sites at 500 eV, without the cores' correlation, at the one k-point (½, ½, 0).", "known_error": "It missed 19 measured barriers in covalent semiconductors by 0.11 eV on average (at worst 0.78 too low). Another k-point moved its change by up to 0.24 eV in a test with a small gap, and by 0.03 or less in four others.", "barrier_eV": 1.27, "each_run_with_its_scf": ["14.2 minutes on 32 vCPUs, with 19 GiB", "16.3 minutes on 32 vCPUs, with 19 GiB"]}, {"method": "RPA+ on HSE06's orbitals", "program": "dft", "how": "HSE06's value, plus the change from HSE06 to exact exchange with random-phase correlation and a local short-range correction, evaluated once on HSE06's orbitals. That is for the whole cell of 64 sites at 500 eV, without the cores' correlation, at the one k-point (½, ½, 0).", "known_error": "It missed 20 measured barriers in covalent semiconductors by 0.11 eV on average (at worst 0.77 too low). Other k-points moved its change by up to 0.05 eV in five hops in Si and Ge.", "barrier_eV": 1.28, "each_run_with_its_scf": ["21.4 minutes on 32 vCPUs, with 25 GiB", "19.2 minutes on 32 vCPUs, with 25 GiB"]}, {"method": "CCSD(T) embedded in RPA+", "program": "dft", "how": "The value in RPA+ on HSE06's orbitals, plus the change when coupled cluster with singles, doubles and perturbative triples replaces it for a region around the defect, in the same cell and at the same k-point. It keeps about 8 to 11 virtual natural orbitals for each occupied one, with an MP2 correction for more. The rest of the crystal stays in RPA+.", "known_error": "It missed 20 measured barriers in covalent semiconductors by 0.11 eV on average (at worst 0.73 too low). A larger region or more virtual orbitals moved it by up to 0.03 eV in five simple closed-shell hops.", "why_null": "It wasn't run, since a region of whole shells, with all the nearest neighbours of the atoms that change, would have over about 48 occupied orbitals, the limit that was set for these machines' memory.", "barrier_eV": null}], "structures": {"about": "r²SCAN's places in the smaller cell, in Å, of the atoms near the change, at the minimum and then at the saddle, where like atoms are paired by nearness. The saddle needn't lie beside the minimum, so the arrows needn't show a single hop, and an atom's periodic image may be nearer to the guest than the place that is shown.", "unit_cell_ang": [[5.678, 0.0, 0.0], [0.0, 5.678, 0.0], [0.0, 0.0, 5.678]], "supercell_ang": [[0.0, -11.356, 0.0], [-11.356, 0.0, 0.0], [0.0, 0.0, -11.356]], "atoms": ["Ga 0.00 0.00 0.00 → 0.23 0.22 -1.50", "Al 1.52 1.51 -1.49 → 1.84 1.83 -0.84", "As 0.01 0.00 -2.87 → -0.62 -0.62 -3.46", "As 2.90 2.90 -2.89 → 2.83 2.82 -2.81", "As 2.89 0.00 0.01 → 3.05 -0.01 0.17", "As 0.01 2.88 0.01 → -0.01 3.04 0.17", "Al -1.43 1.44 -4.26 → -1.54 1.45 -4.36", "Al 1.44 -1.44 -4.26 → 1.46 -1.54 -4.36", "Al -1.50 -1.51 -1.50 → -1.69 -1.69 -1.46", "Al -1.49 1.51 1.52 → -1.38 1.44 1.45", "Al 1.51 -1.50 1.52 → 1.45 -1.39 1.45", "As -2.87 0.00 0.01 → -2.78 0.01 -0.03", "As 0.01 -2.88 0.01 → 0.02 -2.79 -0.03", "As 0.01 0.00 2.89 → 0.02 0.01 2.85"]}, "run_times": ["r²SCAN single point, in the DFT code, 2 runs (65 atoms): 23 to 24 s each on 16 vCPUs (AMD EPYC).", "HSE06 single point, in the DFT code, 2 runs (65 atoms): 135 to 144 s each on 16 vCPUs (AMD EPYC).", "RPA+ single point on r²SCAN's orbitals, in the DFT code, 2 runs (65 atoms): 852 to 980 s each on 32 vCPUs (AMD EPYC).", "RPA+ single point on HSE06's orbitals, in the DFT code, 2 runs (65 atoms): 1,156 to 1,285 s each on 32 vCPUs (AMD EPYC)."]}